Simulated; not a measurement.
{"formula": "In2ZrS3", "space_group": "P2_1/m", "property": "band gap", "method": {"name": "HSE06, without phonons or spin–orbit coupling, but for the values that name the coupling", "program": "dft"}, "notes": ["HSE06's band edges were sought on its k-mesh, at points where the ground state's bands lie at or near their edges, and where its own levels pointed to a narrower gap. So a place that symmetry doesn't fix is usually taken from those bands, and is only rough.", "The change that spin–orbit coupling makes to the gap is from HSE06 made self-consistent with it.", "Coordinates of k are in the reciprocal axes of the conventional cell."], "caution": "The crystal's structure or ground state is in some doubt; see the notes after the results.", "structure": {"cell": {"a": 8.875, "b": 3.709, "c": 9.068, "beta": 99.95}, "sites": [["In", "2e", -0.0043, 0.25, 0.1807], ["In", "2e", 0.751, 0.25, 0.5501], ["Zr", "2e", 0.4094, 0.25, 0.8257], ["S", "2e", 0.1516, 0.25, 0.6613], ["S", "2e", 0.4959, 0.25, 0.3281], ["S", "2e", 0.6767, 0.25, 0.0057]], "relaxed_in": "r²SCAN+rVV10", "starting_structure": "a guess, made by putting other elements into another crystal's structure, and relaxing or resizing it with learned potentials"}, "values": {"band_gap_eV": 0.3, "gap_type": "indirect", "valence_top_at": "near k = (0.21, 0, −0.53)", "conduction_bottom_at": "near k = (0.5, 0.46, −0.5)", "least_direct_gap_eV": 0.52, "least_direct_gap_at": "near k = (0.28, 0, −0.54)", "band_gap_with_spin_orbit_eV": 0.29, "least_direct_gap_with_spin_orbit_eV": 0.52}, "ground_state": {"method": "r²SCAN+rVV10", "program": "dft", "energy_above_hull_meV_per_atom": 32, "band_gap_eV": 0.2, "magnetic_order": "none"}, "notes_on_the_results": {"notes": ["The remaining notes are on the crystal's structure and ground state.", "The crystal's relaxation moved far from the starting structure."], "on_the_method": {"known_error": "In our tests on 27 semiconductors to which it gave under 1 eV, HSE06 missed the measured gap by 0.2 eV on average."}}, "run_times": {"this_property": ["HSE06 single point with band energies, 7 runs (12 atoms): from 19 s (18 k-points, bands at 10 k-points) to 43 s (48 k-points, bands at 15 k-points) on 16 vCPUs (AMD EPYC), summing to 4.0 min.", "r²SCAN+SOC single point with band energies (12 atoms, 48 k-points, with a search for the band edges over many further k-points): 14 s on 16 vCPUs (AMD EPYC).", "HSE06+SOC single point with band energies, 3 runs (12 atoms, 18 k-points): from 2.5 min (bands at 4 k-points) to 3.7 min (bands at 11 k-points) on 16 vCPUs (AMD EPYC), summing to 9.3 min.", "r²SCAN single point, 2 runs (12 atoms): 8 s (36 k-points) and 18 s (150 k-points) on 4 vCPUs (AMD EPYC).", "r²SCAN single point with band energies, 3 runs (12 atoms, 84 k-points): from 8 s (bands at 65 k-points) to 15 s (bands at 148 k-points) on 16 vCPUs (AMD EPYC), summing to 31 s.", "Together these used 3.8 vCPU-hours."]}}